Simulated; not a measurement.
{"film": "amorphous In–Ga–Zn oxide (In:Ga:Zn = 10:1:1)", "defect": "one added F", "series": "Added F atoms in amorphous In–Ga–Zn oxide (In:Ga:Zn = 10:1:1), from site to site", "method": "Plane-wave PAW DFT in our DFT code, at the one k-point (¼, ¼, ¼) and at the film's own fixed lattice. r²SCAN found the structures, with the middle of a smooth cutoff at 330 eV in the searches and then at 540 eV. HSE06, DD-PBE0 and HISS are single points at those structures, at 510 eV. DD-PBE0 has 1/ε∞ = 0.25 of exact exchange, by the film's calculated ε∞, and HISS is a double range-separated hybrid. An even number of electrons was relaxed without spin, and then tested for a lower magnetic state in r²SCAN, but not in the hybrids. \"HSE06, relaxed\" is no single point, but has each structure converged again in HSE06. At each charge DFT relaxed starting structures about the site. Where a first round of those gave a form of the wanted sort, with an even number of electrons, a learned potential proposed more. The lowest form of that sort was taken, which needn't be the lowest in the cell. Where hops were searched, it then settled, step by step, into any lower minimum that it reaches with its charge kept, either over less than 0.2 eV or, if that minimum is no hop away, by a way no higher than its lowest hop. The film wasn't annealed about it. Only the ion F⁻ was searched, between the film's atoms or in the place of an O that it pushes out. The first starts lay within about 3.5 Å of the chosen O, and were followed wherever they relaxed to. A hop moves the defect by over 1.5 Å, or changes which anions are bonded to each other. It keeps its charge all the way, and in r²SCAN has a barrier back of at least 0.15 eV. Ways on which the charge leaves for a band weren't aimed at, and don't count. A move of under 2.5 Å counts only if the ion both loses a metal and gains one. Changing places with an O was hardly searched. A hop may only cross the void that it's in, and leaving that can take several times as much, so the lowest doesn't show how mobile it is. A hop's barrier is r²SCAN's highest saddle over the start, with no zero-point energy or correction for images. Where it has several, those within 0.1 eV of that one were tested too, and some lower ones, as where its prefactor is large. Its rate adds the waiting time over any of them that lengthens the wait by a quarter or more in some method. An untested one may still be the slowest. A rate is along that one way, and counts no time in any minimum but the start. A hop's end may fall further. A single hop may be undone, so these aren't the activation energies of diffusion. Climbing-image nudged elastic bands (NEBs) ran towards the likeliest neighbouring minima. A saddle was sought at each hump, and any that converged was relaxed down both sides, until saddles, or NEBs with no hump, joined the two ends, or a few rounds had run. The lowest hops found are given, with each sort of end in turn. Rates are from harmonic transition-state theory with quantum modes and no thermal expansion, times Skodje and Truhlar's tunnelling factor for a parabolic barrier. A prefactor is one saddle's rate divided by exp(−barrier/kT), so it includes the zero-point energy, which the barrier leaves out. Every method's rate has r²SCAN's prefactor, in which any other mode within 15 cm⁻¹ of zero counts as 15. The modes are the whole cell's, at the lower cutoff. Structures and charges are r²SCAN's. A way that was still unjoined after a few rounds of NEBs was dropped, unless those put it under every joined hop, in which case more were run. In, Ga and Zn count as bonded to O, F or N within 2.65, 2.35 and 2.5 Å, and to Cl within 0.35 more. Two anions are bonded within 2.1 Å, or 2.3 with Cl. A metal's count of O leaves out an added O₂. Its bond to O is broken or made if it passes that length by 0.15 Å on both sides.", "film's_making": "The film is modelled by 7 cubic, periodic and stoichiometric cells of 177 atoms, with no surface and no hydrogen of their own. A learned potential cooled each from a melt, at 30 K/ps from 1,900 to 700 K, at no pressure. Most compositions were cooled more slowly, but those like this one then tend to crystallise. 1 more of this film's cells was dropped for beginning to crystallise. r²SCAN relaxed the cells to zero pressure, though a cube keeps a shear stress of about 1 GPa, and aged them: it put a vacancy (neutral, and +2) or a proton at each O, or a hydride beside each metal atom, relaxed, undid that and relaxed again, and kept any form that was over 0.04 eV lower with no O–O or metal–metal bond. A wider search can still find lower ones. A sputtered or ALD film isn't made so, and its structure may differ.", "known_errors": "At 14 sites of seven such defects in two compositions, r²SCAN's search was repeated with about twice the starts and paths. Two, of F and Cl in an O's place, found lower starts and hadn't ended. Of the others' 14 lowest barriers, eight stayed within 0.05 eV, and six fell, by 3 to 23%, so a lower hop is often missed. Converged again in cells four times as large, in r²SCAN at the lower cutoff, 13 barriers moved by 0.06 eV (root mean square; 4% of their mean), and one of them by about 20%. Another, which moves 26 atoms, didn't converge there. At the same structures, 94 r²SCAN barriers, none of them O₂'s, differed in VASP by 0.05 eV (root mean square; 4% of their mean), and the oxide ion's by 9%. Against the RPA at the same structures, 131 barriers of F, Cl, N₂ and the oxide ion differed by 8% in r²SCAN, 4% in HSE06, 5% in DD-PBE0 and 14% in HISS (root mean squares, over their mean of 1.3 eV). These defects' prefactors weren't tested, and nor was the harmonic approximation.", "lab_check": "We know of no measured barrier or rate that is surely this defect's, so these values are unchecked.", "cell": {"atoms": "In60 Ga6 Zn6 O105", "side_Å": 13.31, "film's_density_g/cm³": 6.57}, "site": "cell 2, site 77, an O that was chosen at random, apart from its cell's others", "charges": [{"charge": "−1", "start": {"it_is": "a fluoride ion", "its_anions": [{"atom": "F", "its_metals_(and_how_many_O_each_has)": "In at 2.20 Å (5 O), Ga at 2.22 Å (4 O), In at 2.25 Å (6 O), In at 2.47 Å (5 O)", "Bader_charge_e": -0.81}]}, "search": "21 relaxations at neighbouring places, 22 NEBs and 27 saddles, some of which may be the same", "hops": [{"hop": "F moves to another place", "its_move_Å": 2.95, "its_metals": {"kept": "In", "lost": "In2Ga", "gained": "In"}, "saddles_on_the_way": 2, "film's_change": {"furthest_move": "F by 2.95 Å", "move_over_0.5_Å": "1 F, 3 O and 1 In", "bonds_broken": "5 In–O", "bonds_made": "1 In–O, 1 Ga–O and 1 Zn–O"}, "saddle": {"its_unstable_mode_moves_most": "O", "its_anions": [{"atom": "F", "its_metals_(and_how_many_O_each_has)": "In at 2.22 Å (5 O), In at 2.27 Å (6 O), In at 2.31 Å (4 O), Ga at 2.33 Å (4 O)", "Bader_charge_e": -0.81}], "moving_O's_metals": "In at 2.10 Å (6 O), In at 2.13 Å (5 O)", "atoms_within_3.5_Å_of_the_moving_O_xyz": "O 0.00 0.00 0.00; In -0.97 0.39 -1.83; In 1.75 0.02 1.20; In 0.98 -2.06 -1.50; F 0.47 1.31 2.47; O 2.48 1.38 -0.32; O 1.33 -0.18 -2.55; O 0.68 -1.23 2.66; O -1.02 -1.69 -2.33; O -2.36 -1.73 0.91; In -1.59 2.07 1.74; O 0.06 -3.19 -0.02; O -0.51 2.39 -2.09; In 1.09 2.99 -0.80; In -0.55 -2.83 1.94; O -0.08 3.31 1.05", "imaginary_wavenumber_cm⁻¹": 151}, "end": {"it_is": "a fluoride ion", "its_anions": [{"atom": "F", "its_metals_(and_how_many_O_each_has)": "In at 2.06 Å (4 O), In at 2.19 Å (5 O)", "Bader_charge_e": -0.79}]}, "end_over_the_start_eV": {"r²SCAN": -0.2, "HSE06": -0.3, "DD-PBE0": -0.3, "HISS": -0.41, "HSE06, relaxed": -0.24}, "barrier_eV": {"r²SCAN": 0.57, "HSE06": 0.56, "DD-PBE0": 0.56, "HISS": 0.54, "HSE06, relaxed": 0.6}, "barrier's_range_across_methods": {"eV": 0.06, "percent_of_their_mean": 10}, "zero-point_change_eV": -0.01, "rates": {"100 °C": {"prefactor_THz": 4.1, "log10_of_the_rate_per_second": {"r²SCAN": 4.9, "HSE06": 5.0, "DD-PBE0": 5.0, "HISS": 5.3, "HSE06, relaxed": 4.5}, "range_in_decades": 0.8}, "250 °C": {"prefactor_THz": 4.0, "log10_of_the_rate_per_second": {"r²SCAN": 7.1, "HSE06": 7.2, "DD-PBE0": 7.2, "HISS": 7.4, "HSE06, relaxed": 6.9}, "range_in_decades": 0.5}, "400 °C": {"prefactor_THz": 4.0, "log10_of_the_rate_per_second": {"r²SCAN": 8.3, "HSE06": 8.4, "DD-PBE0": 8.4, "HISS": 8.6, "HSE06, relaxed": 8.1}, "range_in_decades": 0.4}}}, {"hop": "F moves to another place", "its_move_Å": 2.34, "its_metals": {"kept": "none", "lost": "In3Ga", "gained": "GaZn"}, "saddles_on_the_way": 1, "film's_change": {"furthest_move": "F by 2.34 Å", "move_over_0.5_Å": "1 F, 1 O and 1 Zn", "bonds_broken": "1 In–O and 2 Zn–O", "bonds_made": "1 In–O and 1 Zn–O"}, "saddle": {"its_unstable_mode_moves_most": "F", "its_anions": [{"atom": "F", "its_metals_(and_how_many_O_each_has)": "Ga at 2.01 Å (4 O), Zn at 2.12 Å (3 O)", "Bader_charge_e": -0.81}], "atoms_within_3.5_Å_of_the_moving_F_xyz": "F 0.00 0.00 0.00; Ga -1.61 -1.15 -0.30; Zn -0.52 1.03 1.78; O -1.25 -1.48 1.50; O -0.22 2.45 0.45; O -0.46 -1.95 -1.57; O 1.86 0.84 -1.73; O 1.98 1.07 1.51; Ga 0.50 -2.08 1.67; O -2.67 0.28 -0.65; O 2.13 -1.77 0.72; In 0.71 -0.73 -2.79; In 0.66 2.59 -1.47; In 3.05 0.18 -0.09", "imaginary_wavenumber_cm⁻¹": 81}, "end": {"it_is": "a fluoride ion", "its_anions": [{"atom": "F", "its_metals_(and_how_many_O_each_has)": "Ga at 2.00 Å (4 O), Zn at 2.01 Å (3 O)", "Bader_charge_e": -0.79}]}, "end_over_the_start_eV": {"r²SCAN": 0.94, "HSE06": 0.89, "DD-PBE0": 0.89, "HISS": 0.89, "HSE06, relaxed": 0.93}, "barrier_eV": {"r²SCAN": 1.1, "HSE06": 1.11, "DD-PBE0": 1.11, "HISS": 1.19, "HSE06, relaxed": 1.11}, "barrier's_range_across_methods": {"eV": 0.09, "percent_of_their_mean": 8}, "zero-point_change_eV": -0.02, "rates": {"100 °C": {"prefactor_THz": 18.0, "log10_of_the_rate_per_second": {"r²SCAN": -1.6, "HSE06": -1.7, "DD-PBE0": -1.8, "HISS": -2.8, "HSE06, relaxed": -1.7}, "range_in_decades": 1.1}, "250 °C": {"prefactor_THz": 17.0, "log10_of_the_rate_per_second": {"r²SCAN": 2.6, "HSE06": 2.6, "DD-PBE0": 2.5, "HISS": 1.8, "HSE06, relaxed": 2.6}, "range_in_decades": 0.8}, "400 °C": {"prefactor_THz": 17.0, "log10_of_the_rate_per_second": {"r²SCAN": 5.0, "HSE06": 5.0, "DD-PBE0": 4.9, "HISS": 4.3, "HSE06, relaxed": 4.9}, "range_in_decades": 0.6}}}], "barriers_of_the_other_hops_that_were_found,_in_r²SCAN_at_the_lower_cutoff_eV": [1.13, 1.37, 1.38, 1.5, 1.51, 1.75], "notes": ["r²SCAN's search also met a minimum 0.38 eV under the start, with the defect 4.5 Å away and 6 of the atoms moved by over 0.5 Å."]}], "note_on_the_runs": "A run of rough relaxations has up to four, with the time of all and the steps of the longest.", "run_times": ["rough r²SCAN relaxations of a search, in our DFT code, 6 runs (178 atoms): 173 to 2,737 s each on 4 vCPUs (AMD EPYC, Intel Xeon).", "rough r²SCAN bands, with their saddles and descents, in our DFT code, 22 runs (178 atoms): 379 to 7,789 s each on 4 vCPUs (AMD EPYC, Intel Xeon).", "r²SCAN saddle search and single point, in our DFT code, 2 runs (178 atoms): 392 to 994 s each on 8 vCPUs (Intel Xeon).", "single points in HSE06, DD-PBE0, HISS, with the search for lower states, in our DFT code, 4 runs (178 atoms): 47 to 62 s each on one H100.", "HSE06 saddle search and single point, in our DFT code, 2 runs (178 atoms): 50 to 73 s each on one H100.", "r²SCAN relaxation and single point, in our DFT code, 2 runs (178 atoms): 334 to 812 s each on 8 vCPUs (Intel Xeon).", "HSE06 relaxation and single point, in our DFT code, 2 runs (178 atoms): 25 to 28 s each on one H100.", "the whole cell's rough r²SCAN force constants, by finite differences, in our DFT code, 3 runs (178 atoms): 237 to 245 s each on one H100."]}